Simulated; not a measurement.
{"subject": "Diffusion of the Al vacancy along the coincidence interface of RuAl(110) with Si-terminated 3C-SiC(111)", "series": ["Vacancies, alone or with a guest, diffusing along the coincidence interface of RuAl(110) with Si-terminated 3C-SiC(111), in which the moving element changes", "Diffusion of the Al vacancy along interfaces of RuAl (CsCl type), in which the liner or cap changes"], "method": "Plane-wave PAW r²SCAN, at a cutoff of 450 eV, with no spin–orbit coupling, zero-point energy, tunnelling or entropy. The periodic cell has 316 sites and one defect, 12.3 Å from its images. Its size is fixed, as are the atoms at its second interface, 12.6 Å away through the RuAl and 10.4 Å on the other side. The perfect crystal's cell has 128 sites, and meshes that are about as dense. A learned potential proposed the defect's forms and the hops between them, some of several atoms at once, from 4.5 Å into the RuAl, where heights are negative, to 1.0 Å beyond the interface. An optimiser of ours then relaxed on r²SCAN's forces the forms that might be lowest, and the forms and saddles of the lowest routes, aiming at 0.03 eV/Å, on 3 k-points and with a Gaussian smearing of 0.25 eV. Those runs had no spin. Hops in which atoms pass from site to site in a ring round the cell, or that take an antisite about half its width from the rest of the defect, were left out. Each relaxed hop was traced from end to end, in steps that move no atom by more than about 1 Å, so a short one may have no points but its ends and its top. No frequencies were calculated. Each energy is a single point on 15 k-points, with a search for lower electronic states, extrapolated from a smearing of 0.15 eV. There the program solves a few k-points and interpolates to the rest, and the search's trials take a coarser mesh. The other methods are such single points on r²SCAN's deciding structures, on 15 k-points, scaled to their own volume of RuAl: PBEsol (390 eV, lengths × 0.9975) and RPBE (390 eV, lengths × 1.0131). Lengths, charges and moments are r²SCAN's. A route is a chain of hops that carries the defect on without end, at least partly along the named direction, and its migration barrier is its highest point over that defect's lowest form. Either element could hop into the vacancy, making antisites near it (up to three in the search's starts), so the defect is any such group that lacks one Al atom, and it travels whole. Routes that need a second vacancy are left out. The clean interface has the crystal's composition, and a strongly bound defect may mean that a real one doesn't. Each migration barrier counts from the lowest state in its own cell, so where the interface binds the mover it can have a higher one than the crystal and still carry more.", "known_errors": "In random cases without a gap, a second search, twice as hard and on another potential, changed the easiest direction's value by 0.03 eV on average (2% of the mean value), and by over 0.1 eV in 4 of 32, and the other direction's by 0.02 eV on average (1% of the mean value), and by over 0.1 eV in 3 of 32. In tests, mostly of metals' grain boundaries, a new search in a cell of about twice the area changed the easiest direction's value by 0.15 eV on average (8% of the mean value), and by over 0.1 eV in 7 of 12, and the other direction's by 0.13 eV on average (6% of the mean value), and by over 0.1 eV in 3 of 11. One ordered boundary or interface at 0 K isn't a real one, which is more disordered and has many routes. ", "lab_check": "This sort missed its lab check, of activation energies along wires' interfaces. Differences between liners or caps were off by 0.39 eV, or 128% of their measured size. Real liners and caps are often amorphous, and ours are crystals.", "clean_interface": {"method": "r²SCAN", "surface_cells_of_wire_and_partner": [13, 20], "angle_between_their_shortest_lattice_vectors_deg": 16.1, "wire_strain_percent": 0, "partner_principal_strains_percent": [0.8, -1.3], "wire_thickness_A": 12.6, "partner_thickness_A": 10.4, "wire_atoms_in_a_full_layer": 26, "wire_atoms_added_at_the_interface": 0, "wires_outer_layers": [{"atoms": 26, "spacing_from_the_partners_first_layer_A": 2.27}], "pairs_across_the_interface": {"Al-C": {"shortest_A": 3.01}, "Al-Si": {"shortest_A": 2.57, "within_2.78_A": {"pairs_per_nm2": 5.5, "mean_A": 2.66}}, "Ru-C": {"shortest_A": 2.39, "within_2.66_A": {"pairs_per_nm2": 2.4, "mean_A": 2.45}}, "Ru-Si": {"shortest_A": 2.36, "within_3.08_A": {"pairs_per_nm2": 14.7, "mean_A": 2.55}}}, "work_of_separation_J_m2": 3.78, "work_of_parting_one_layer_within_the_wire_J_m2": 4.19, "found_by": "learned potentials' searches over translations and the number of the wire's formula units, with the lowest forms relaxed in r²SCAN. The orientation and termination were chosen, and the interface was kept sharp."}, "doubts": ["Some of these results are doubtful; see the notes after them."], "in_the_perfect_crystal": [{"defect": "the Al vacancy", "searched": {"PET-MAD": {"starts": 131, "forms": 96, "paths": 316}, "r²SCAN": {"forms": 9, "paths": 2, "further_tops_looked_at": 2}}, "forms": [{"form": "A", "antisites": ["Ru on Al, 4.9 Å from the empty site"], "element_of_the_empty_site": "Ru", "emptiest_Ru_site_before_it_was_emptied": {"neighbours_A": {"Al": [2.58, 2.58, 2.58, 2.58, 2.58, 2.58, 2.58, 2.58], "Ru": [2.98, 2.98, 2.98, 2.98, 2.98, 2.98]}, "next_atom_beyond_those_A": 4.22, "Voronoi_volume_A3": 13.3}, "nearest_atom_to_that_site_now_A": 2.59, "over_the_lowest_form_eV": {"r²SCAN": 0.0}}, {"form": "B", "antisites": ["Ru on Al, 2.6 Å from the empty site"], "element_of_the_empty_site": "Ru", "emptiest_Ru_site_before_it_was_emptied": {"neighbours_A": {"Al": [2.58, 2.58, 2.58, 2.58, 2.58, 2.58, 2.58, 2.58], "Ru": [2.98, 2.98, 2.98, 2.98, 2.98, 2.98]}, "next_atom_beyond_those_A": 4.22, "Voronoi_volume_A3": 13.3}, "nearest_atom_to_that_site_now_A": 2.34, "over_the_lowest_form_eV": {"r²SCAN": 0.01}}, {"form": "C", "emptiest_Al_site_before_it_was_emptied": {"neighbours_A": {"Ru": [2.58, 2.58, 2.58, 2.58, 2.58, 2.58, 2.58, 2.58], "Al": [2.98, 2.98, 2.98, 2.98, 2.98, 2.98]}, "next_atom_beyond_those_A": 4.22, "Voronoi_volume_A3": 13.3}, "nearest_atom_to_that_site_now_A": 2.48, "over_the_lowest_form_eV": {"r²SCAN": 0.76}}, {"form": "D", "antisites": ["Al on Ru, 3.0 Å from the empty site", "Ru on Al, 2.6 Å from the empty site", "Ru on Al, 2.6 Å from the empty site"], "element_of_the_empty_site": "Ru", "emptiest_Ru_site_before_it_was_emptied": {"neighbours_A": {"Al": [2.58, 2.58, 2.58, 2.58, 2.58, 2.58, 2.58, 2.58], "Ru": [2.98, 2.98, 2.98, 2.98, 2.98, 2.98]}, "next_atom_beyond_those_A": 4.22, "Voronoi_volume_A3": 13.3}, "nearest_atom_to_that_site_now_A": 2.39, "over_the_lowest_form_eV": {"r²SCAN": 1.12}}, {"form": "E", "antisites": ["Al on Ru, 4.2 Å from the empty site", "Ru on Al, 2.6 Å from the empty site", "Ru on Al, 2.6 Å from the empty site"], "element_of_the_empty_site": "Ru", "emptiest_Ru_site_before_it_was_emptied": {"neighbours_A": {"Al": [2.58, 2.58, 2.58, 2.58, 2.58, 2.58, 2.58, 2.58], "Ru": [2.98, 2.98, 2.98, 2.98, 2.98, 2.98]}, "next_atom_beyond_those_A": 4.22, "Voronoi_volume_A3": 13.3}, "nearest_atom_to_that_site_now_A": 2.31, "over_the_lowest_form_eV": {"r²SCAN": 1.13}}, {"form": "F", "antisites": ["Al on Ru, 4.2 Å from the empty site", "Ru on Al, 2.6 Å from the empty site", "Ru on Al, 2.6 Å from the empty site"], "element_of_the_empty_site": "Ru", "emptiest_Ru_site_before_it_was_emptied": {"neighbours_A": {"Al": [2.58, 2.58, 2.58, 2.58, 2.58, 2.58, 2.58, 2.58], "Ru": [2.98, 2.98, 2.98, 2.98, 2.98, 2.98]}, "next_atom_beyond_those_A": 4.22, "Voronoi_volume_A3": 13.3}, "nearest_atom_to_that_site_now_A": 2.3, "over_the_lowest_form_eV": {"r²SCAN": 1.36}}, {"form": "G", "antisites": ["Al on Ru, 3.0 Å from the empty site", "Ru on Al, 2.6 Å from the empty site", "Ru on Al, 4.9 Å from the empty site"], "element_of_the_empty_site": "Ru", "emptiest_Ru_site_before_it_was_emptied": {"neighbours_A": {"Al": [2.58, 2.58, 2.58, 2.58, 2.58, 2.58, 2.58, 2.58], "Ru": [2.98, 2.98, 2.98, 2.98, 2.98, 2.98]}, "next_atom_beyond_those_A": 4.22, "Voronoi_volume_A3": 13.3}, "nearest_atom_to_that_site_now_A": 2.54, "over_the_lowest_form_eV": {"r²SCAN": 1.44}}, {"form": "H", "antisites": ["Al on Ru, 3.0 Å from the empty site", "Ru on Al, 2.6 Å from the empty site", "Ru on Al, 2.6 Å from the empty site"], "element_of_the_empty_site": "Ru", "emptiest_Ru_site_before_it_was_emptied": {"neighbours_A": {"Al": [2.58, 2.58, 2.58, 2.58, 2.58, 2.58, 2.58, 2.58], "Ru": [2.98, 2.98, 2.98, 2.98, 2.98, 2.98]}, "next_atom_beyond_those_A": 4.22, "Voronoi_volume_A3": 13.3}, "nearest_atom_to_that_site_now_A": 2.35, "over_the_lowest_form_eV": {"r²SCAN": 1.72}}], "main_hops": [{"hop": 1, "between_forms": ["C", "B"], "atoms_that_move_A": [["Ru", 2.24]], "Ru_at_the_top": {"neighbours_A": {"Ru": [2.47, 2.48, 2.48], "Al": [2.61, 2.61, 2.61]}, "next_atom_beyond_those_A": 3.16, "Voronoi_volume_A3": 16.4, "Bader_charge_e": -0.6, "moment_muB": 0.2}, "top_over_its_two_ends_eV": {"r²SCAN": [0.73, 1.49]}, "top_over_the_lowest_form_eV": {"r²SCAN": 1.5}}, {"hop": 2, "between_forms": ["H", "B"], "atoms_that_move_A": [["Al", 2.66], ["Ru", 2.37]], "Al_at_the_top": {"neighbours_A": {"Ru": [2.53, 2.59, 2.7, 2.7, 2.83, 3.02, 3.03], "Al": [2.65, 2.69, 2.69, 2.73, 2.75, 2.76]}, "next_atom_beyond_those_A": 4.09, "Voronoi_volume_A3": 13.9, "Bader_charge_e": 1.49, "moment_muB": -0.0}, "top_over_its_two_ends_eV": {"r²SCAN": [0.89, 2.6]}, "top_over_the_lowest_form_eV": {"r²SCAN": 2.61}}], "lowest_route_in_any_direction": {"hops_in_a_repeat": 4, "repeat_A": 4.21, "highest_hop": 2, "migration_barrier_eV": {"r²SCAN": 2.61, "PBEsol": 2.68, "RPBE": 2.48}}}], "at_the_interface": [{"defect": "the Al vacancy", "searched": {"PET-MAD": {"starts": 808, "forms": 283, "paths": 445}, "r²SCAN": {"forms": 18, "paths": 10, "further_tops_looked_at": 4}}, "forms": [{"form": "A", "antisites": ["Ru on Al, 2.5 Å from the empty site"], "element_of_the_empty_site": "Ru", "emptiest_Ru_site_before_it_was_emptied": {"height_A": -1.14, "neighbours_A": {"Si": [2.4], "Al": [2.55, 2.58, 2.58, 2.61, 2.63, 2.68], "Ru": [2.76, 3.01, 3.03, 3.04]}, "next_atom_beyond_those_A": 3.11, "Voronoi_volume_A3": 14.1}, "nearest_atom_to_that_site_now_A": 2.43, "over_the_lowest_form_eV": {"r²SCAN": 0.0}}, {"form": "B", "antisites": ["Ru on Al, 2.5 Å from the empty site"], "element_of_the_empty_site": "Ru", "emptiest_Ru_site_before_it_was_emptied": {"height_A": -3.33, "neighbours_A": {"Al": [2.45, 2.5, 2.55, 2.57, 2.58, 2.58, 2.59, 2.61], "Ru": [2.93, 2.94, 2.97, 3.02, 3.04, 3.08]}, "next_atom_beyond_those_A": 4.14, "Voronoi_volume_A3": 12.9}, "nearest_atom_to_that_site_now_A": 2.32, "over_the_lowest_form_eV": {"r²SCAN": 0.33}}, {"form": "C", "antisites": ["Ru on Al, 2.5 Å from the empty site"], "element_of_the_empty_site": "Ru", "emptiest_Ru_site_before_it_was_emptied": {"height_A": -3.32, "neighbours_A": {"Al": [2.47, 2.49, 2.54, 2.56, 2.57, 2.58, 2.58, 2.59], "Ru": [2.95, 2.96, 2.98, 3.02, 3.04, 3.07]}, "next_atom_beyond_those_A": 4.13, "Voronoi_volume_A3": 12.9}, "nearest_atom_to_that_site_now_A": 2.37, "over_the_lowest_form_eV": {"r²SCAN": 0.35}}, {"form": "D", "antisites": ["Ru on Al, 2.5 Å from the empty site"], "element_of_the_empty_site": "Ru", "emptiest_Ru_site_before_it_was_emptied": {"height_A": -1.11, "neighbours_A": {"Si": [2.44, 3.0], "Al": [2.52, 2.56, 2.58, 2.6, 2.66, 2.74], "Ru": [2.76, 3.0, 3.07, 3.07], "C": [3.06]}, "next_atom_beyond_those_A": 3.52, "Voronoi_volume_A3": 14.2}, "nearest_atom_to_that_site_now_A": 2.45, "over_the_lowest_form_eV": {"r²SCAN": 0.47}}, {"form": "E", "antisites": ["Ru on Al, 4.9 Å from the empty site"], "element_of_the_empty_site": "Ru", "emptiest_Ru_site_before_it_was_emptied": {"height_A": -3.33, "neighbours_A": {"Al": [2.48, 2.55, 2.56, 2.56, 2.58, 2.59, 2.59, 2.61], "Ru": [2.93, 2.94, 2.97, 2.98, 3.01, 3.02]}, "next_atom_beyond_those_A": 4.15, "Voronoi_volume_A3": 13.0}, "nearest_atom_to_that_site_now_A": 2.37, "over_the_lowest_form_eV": {"r²SCAN": 0.52}}, {"form": "F", "antisites": ["Ru on Al, 4.9 Å from the empty site"], "element_of_the_empty_site": "Ru", "emptiest_Ru_site_before_it_was_emptied": {"height_A": -3.24, "neighbours_A": {"Al": [2.48, 2.54, 2.56, 2.57, 2.61, 2.61, 2.62, 2.63], "Ru": [2.94, 2.94, 2.99, 2.99, 3.02]}, "next_atom_beyond_those_A": 3.47, "Voronoi_volume_A3": 13.3}, "nearest_atom_to_that_site_now_A": 2.41, "over_the_lowest_form_eV": {"r²SCAN": 0.56}}, {"form": "G", "emptiest_Al_site_before_it_was_emptied": {"height_A": -1.39, "neighbours_A": {"Ru": [2.45, 2.47, 2.51, 2.52, 2.55, 2.59], "Si": [2.57], "Al": [2.87, 2.91, 2.91, 2.97]}, "next_atom_beyond_those_A": 3.57, "Voronoi_volume_A3": 13.6}, "nearest_atom_to_that_site_now_A": 2.34, "over_the_lowest_form_eV": {"r²SCAN": 0.6}}, {"form": "H", "emptiest_Al_site_before_it_was_emptied": {"height_A": -1.23, "neighbours_A": {"Ru": [2.48, 2.54, 2.55, 2.58, 2.6, 2.8], "Si": [2.74, 3.06, 3.24], "Al": [2.87, 2.88, 2.96, 3.16], "C": [3.07]}, "next_atom_beyond_those_A": 3.91, "Voronoi_volume_A3": 14.4}, "nearest_atom_to_that_site_now_A": 2.27, "over_the_lowest_form_eV": {"r²SCAN": 0.89}}, {"form": "I", "antisites": ["Ru on Al, 2.6 Å from the empty site"], "element_of_the_empty_site": "Ru", "emptiest_Ru_site_before_it_was_emptied": {"height_A": -1.15, "neighbours_A": {"Si": [2.36], "Al": [2.55, 2.56, 2.59, 2.62, 2.65, 2.66], "Ru": [2.71]}, "next_atom_beyond_those_A": 2.99, "Voronoi_volume_A3": 14.1}, "nearest_atom_to_that_site_now_A": 2.32, "over_the_lowest_form_eV": {"r²SCAN": 1.02}}, {"form": "J", "emptiest_Al_site_before_it_was_emptied": {"height_A": -1.26, "neighbours_A": {"Ru": [2.43, 2.52, 2.57, 2.61, 2.66, 2.79], "Si": [2.76, 2.93], "Al": [2.81, 2.85, 2.9]}, "next_atom_beyond_those_A": 3.21, "Voronoi_volume_A3": 14.4}, "nearest_atom_to_that_site_now_A": 2.28, "over_the_lowest_form_eV": {"r²SCAN": 1.03}}, {"form": "K", "antisites": ["Al on Ru, 3.1 Å from the empty site"], "atoms_between_sites": ["Ru", "Ru"], "element_of_the_empty_site": "Ru", "emptiest_Ru_site_before_it_was_emptied": {"height_A": -1.12, "neighbours_A": {"Si": [2.4], "Al": [2.56, 2.57, 2.57, 2.57, 2.6, 2.61]}, "next_atom_beyond_those_A": 3.0, "Voronoi_volume_A3": 14.1}, "nearest_atom_to_that_site_now_A": 1.84, "host_atoms_well_off_their_sites": 1, "over_the_lowest_form_eV": {"r²SCAN": 1.62}}, {"form": "L", "antisites": ["Al on Ru, 2.6 Å from the empty site", "Ru on Al, 4.1 Å from the empty site"], "element_of_the_empty_site": "Al", "emptiest_Al_site_before_it_was_emptied": {"height_A": -1.23, "neighbours_A": {"Ru": [2.48, 2.54, 2.55, 2.58, 2.6, 2.8], "Si": [2.74, 3.06, 3.24], "Al": [2.87, 2.88, 2.96, 3.16], "C": [3.07]}, "next_atom_beyond_those_A": 3.91, "Voronoi_volume_A3": 14.4}, "nearest_atom_to_that_site_now_A": 2.32, "over_the_lowest_form_eV": {"r²SCAN": 1.96}}, {"form": "M", "emptiest_Al_site_before_it_was_emptied": {"height_A": -3.14, "neighbours_A": {"Ru": [2.56, 2.56, 2.57, 2.57, 2.64, 2.65, 2.9, 2.92], "Al": [2.85, 2.87, 2.97, 2.98, 3.06, 3.06]}, "next_atom_beyond_those_A": 4.09, "Voronoi_volume_A3": 14.1}, "nearest_atom_to_that_site_now_A": 2.49, "over_the_lowest_form_eV": {"r²SCAN": 1.98}}], "main_hops": [{"hop": 1, "between_forms": ["K", "L"], "atoms_that_move_A": [["Ru", 2.63], ["Ru", 0.86]], "Ru_at_the_top": {"height_A": -1.12, "neighbours_A": {"Si": [2.43], "Al": [2.5, 2.63, 2.67], "Ru": [2.51, 2.64]}, "next_atom_beyond_those_A": 3.11, "Voronoi_volume_A3": 16.7, "Bader_charge_e": -0.86, "moment_muB": 0.79}, "top_over_its_two_ends_eV": {"r²SCAN": [0.93, 0.59]}, "top_over_the_lowest_form_eV": {"r²SCAN": 2.54}}, {"hop": 2, "between_forms": ["J", "M"], "atoms_that_move_A": [["Al", 2.71]], "Al_at_the_top": {"height_A": -1.85, "neighbours_A": {"Ru": [2.34, 2.39, 2.44, 2.46]}, "next_atom_beyond_those_A": 2.93, "Voronoi_volume_A3": 18.0, "Bader_charge_e": 1.89, "moment_muB": -0.0}, "top_over_its_two_ends_eV": {"r²SCAN": [1.63, 0.68]}, "top_over_the_lowest_form_eV": {"r²SCAN": 2.66}}, {"hop": 3, "between_forms": ["M", "H"], "atoms_that_move_A": [["Al", 2.7]], "Al_at_the_top": {"height_A": -1.87, "neighbours_A": {"Ru": [2.35, 2.4, 2.41, 2.47]}, "next_atom_beyond_those_A": 3.08, "Voronoi_volume_A3": 18.0, "Bader_charge_e": 1.84, "moment_muB": 0.0}, "top_over_its_two_ends_eV": {"r²SCAN": [0.77, 1.86]}, "top_over_the_lowest_form_eV": {"r²SCAN": 2.75}}, {"hop": 4, "between_forms": ["G", "I"], "atoms_that_move_A": [["Al", 2.85], ["Ru", 2.31]], "Al_at_the_top": {"height_A": -1.08, "neighbours_A": {"Ru": [2.31, 2.34, 2.35]}, "next_atom_beyond_those_A": 2.73, "Voronoi_volume_A3": 17.1, "Bader_charge_e": 1.76, "moment_muB": 0.0}, "top_over_its_two_ends_eV": {"r²SCAN": [2.19, 1.77]}, "top_over_the_lowest_form_eV": {"r²SCAN": 2.79}}], "lowest_route_along_[001]": {"hops_in_a_repeat": 10, "repeat_A": {"[001]": 8.95, "[1-10]": 8.44}, "highest_hop": 4, "migration_barrier_eV": {"r²SCAN": 2.79, "PBEsol": 2.79, "RPBE": 2.49}}, "lowest_route_along_[1-10]": {"hops_in_a_repeat": 10, "repeat_A": {"[001]": 8.95, "[1-10]": 8.44}, "highest_hop": 4, "migration_barrier_eV": {"r²SCAN": 2.79, "PBEsol": 2.79, "RPBE": 2.49}}}], "result": {"in the perfect crystal": {"migration_barrier_eV": {"r²SCAN": 2.61, "PBEsol": 2.68, "RPBE": 2.48}}, "along [001]": {"migration_barrier_eV": {"r²SCAN": 2.79, "PBEsol": 2.79, "RPBE": 2.49}}, "along [1-10]": {"migration_barrier_eV": {"r²SCAN": 2.79, "PBEsol": 2.79, "RPBE": 2.49}}, "segregation_energy_eV_negative_if_bound": {"r²SCAN": -1.42, "PBEsol": -1.48, "RPBE": -1.36}, "easiest_top_over_the_lowest_state_in_the_perfect_crystal_eV": {"r²SCAN": 1.37, "PBEsol": 1.31, "RPBE": 1.13}, "easiest_direction_less_the_perfect_crystal_eV": {"r²SCAN": 0.18, "PBEsol": 0.11, "RPBE": 0.01}, "agreement": "In r²SCAN and PBEsol the migration barrier is higher along the interface. In RPBE the difference is within 0.05 eV of zero. They span 0.17 eV, or 94% of the largest.", "with_the_segregation_energy_counted": {"about": "That difference plus the segregation energy is the change in the activation energy of the flux that this defect carries, while it's dilute and in equilibrium with the perfect crystal. A strongly bound one soon fills its sites, and then gains less. Another defect may carry more.", "easiest_direction_less_the_perfect_crystal_eV": {"r²SCAN": -1.25, "PBEsol": -1.37, "RPBE": -1.35}, "agreement": "The methods agree on the sign. In r²SCAN, PBEsol and RPBE that flux has a lower activation energy along the interface. They span 0.12 eV, or 9% of the largest."}, "log10_rates": {"about": "The common logarithm of (kT/h) exp(−E/kT), per second, with that migration barrier as E. The prefactor is assumed, and entropies and correlation are left out, so it may be off by a few powers of ten. It's for a defect that is already there.", "at_100_C": {"easiest direction": {"r²SCAN": -24.8, "PBEsol": -24.8, "RPBE": -20.7, "spread": 4.1}, "perfect crystal": {"r²SCAN": -22.4, "PBEsol": -23.3, "RPBE": -20.6, "spread": 2.7}}, "at_400_C": {"easiest direction": {"r²SCAN": -7.7, "PBEsol": -7.7, "RPBE": -5.5, "spread": 2.2}, "perfect crystal": {"r²SCAN": -6.4, "PBEsol": -6.9, "RPBE": -5.4, "spread": 1.5}}}}, "structures": {"of": "the Al vacancy, at the interface, relaxed in r²SCAN", "cell_A": [[-8.9482, 8.4365, 0.0], [-5.9655, -12.6547, 0.0], [-0.5415, -0.1772, 22.9711]], "interface_at_z_A": 11.49, "symbols": "Ru Ru Ru Ru Ru Ru Ru Ru Ru Ru Ru Ru Ru Si Si Si Si Si Si Si Si Si Si Si Si Si Si Si Si Si Si Si Si C C C C C C C C C C C C C C C C C C C C Al Al Al Al Al Al Al Al Al Al Al Al Al Ru Ru Ru Ru Ru Ru Ru Ru Ru Ru Ru Ru Ru Ru Ru Ru Ru Ru Ru Ru Ru Ru Ru Ru Ru Ru Ru Ru Ru Ru Ru Ru Ru Ru Ru Ru Ru Ru Ru Ru Ru Ru Ru Ru Ru Ru Ru Ru Ru Ru Ru Ru Ru Ru Ru Ru Ru Ru Ru Ru Ru Ru Ru Ru Ru Si Si Si Si Si Si Si Si Si Si Si Si Si Si Si Si Si Si Si Si C C C C C C C C C C C C C C C C C C C C Si Si Si Si Si Si Si Si Si Si Si Si Si Si Si Si Si Si Si Si C C C C C C C C C C C C C C C C C C C C Si Si Si Si Si Si Si Si Si Si Si Si Si Si Si Si Si Si Si Si C C C C C C C C C C C C C C C C C C C C Al Al Al Al Al Al Al Al Al Al Al Al Al Al Al Al Al Al Al Al Al Al Al Al Al Al Al Al Al Al Al Al Al Al Al Al Al Al Al Al Al Al Al Al Al Al Al Al Al Al Al Al Al Al Al Al Al Al Al Al Al Al Al Al", "lowest_form_A": [[2.56, -0.13, 22.76], [2.34, 4.07, 22.87], [5.43, -4.34, 22.7], [5.54, -0.12, 22.68], [5.48, 4.14, 22.74], [5.53, 8.17, 22.89], [8.44, -4.4, 22.74], [8.53, -0.26, 22.64], [8.54, 4.11, 22.5], [8.48, 8.36, 22.82], [11.59, -0.19, 22.7], [11.43, 4.07, 22.62], [-0.46, -0.21, 22.61], [4.41, 6.72, 20.15], [10.4, -2.6, 20.2], [5.14, 9.6, 20.2], [11.1, 0.33, 20.18], [8.13, -0.46, 20.19], [-0.07, -0.06, 20.18], [11.87, 3.26, 20.25], [8.86, 2.47, 20.21], [5.89, 1.64, 20.21], [9.65, -5.54, 20.23], [6.62, -6.36, 20.2], [9.64, 5.47, 20.21], [6.62, 4.6, 20.21], [3.66, 3.75, 20.2], [7.4, -3.44, 20.25], [4.38, -4.24, 20.2], [7.38, 7.55, 20.23], [5.14, -1.35, 20.23], [2.13, -2.16, 20.19], [2.94, 0.76, 20.23], [11.64, -1.34, 20.79], [8.68, -2.14, 20.94], [12.36, 1.54, 20.82], [9.38, 0.8, 20.83], [6.4, -0.06, 20.77], [13.06, 4.59, 20.89], [10.1, 3.76, 20.86], [7.15, 2.91, 20.88], [4.17, 2.05, 20.76], [7.91, -5.15, 20.81], [10.87, 6.75, 20.86], [7.9, 5.81, 20.84], [4.9, 5.03, 20.8], [1.95, 4.15, 20.78], [5.67, -3.04, 20.84], [8.62, 8.82, 20.77], [5.66, 7.93, 20.79], [3.4, -0.95, 20.83], [6.34, 10.91, 20.83], [1.18, 1.15, 20.88], [4.0, 2.0, 22.81], [3.91, 6.07, 22.73], [6.94, -2.29, 22.86], [7.03, 1.98, 22.83], [7.07, 6.16, 22.79], [6.97, 10.38, 22.79], [9.92, -2.25, 22.89], [9.95, 1.86, 22.8], [10.06, 6.24, 22.85], [3.98, -2.22, 22.8], [12.89, 1.96, 22.82], [7.03, -6.48, 22.89], [0.99, 1.92, 22.87], [3.05, 2.16, 1.89], [3.05, 6.32, 1.91], [6.02, -2.05, 1.9], [6.05, 2.13, 1.86], [6.02, 6.4, 1.82], [6.04, 10.54, 1.84], [9.0, -2.08, 1.94], [9.04, 2.13, 1.84], [9.04, 6.34, 1.86], [3.06, -2.08, 1.9], [11.98, 2.15, 1.86], [12.02, 6.32, 1.91], [9.01, -6.33, 1.91], [3.06, 4.25, 4.03], [11.98, 0.02, 4.01], [6.05, 0.03, 3.97], [6.05, 4.25, 3.98], [6.02, 8.46, 4.0], [0.08, 0.0, 4.0], [9.03, 0.02, 3.97], [9.03, 4.24, 3.97], [9.04, 8.45, 3.99], [3.04, 0.02, 4.0], [12.01, 4.23, 3.99], [6.06, -4.21, 3.98], [9.0, -4.21, 4.02], [3.07, 6.37, 6.16], [12.03, 2.12, 6.15], [6.03, 2.13, 6.09], [6.04, 6.36, 6.15], [6.03, 10.56, 6.14], [9.04, -6.31, 6.17], [9.04, 2.11, 6.1], [9.01, 6.34, 6.1], [3.05, -2.1, 6.15], [3.06, 2.15, 6.14], [12.02, 6.33, 6.12], [6.05, -2.11, 6.15], [9.02, -2.09, 6.15], [12.05, 0.03, 8.28], [12.01, 4.18, 8.24], [6.04, 4.26, 8.2], [6.12, 8.5, 8.28], [0.09, -0.02, 8.27], [9.02, -4.17, 8.26], [9.06, 4.21, 8.16], [9.04, 8.45, 8.16], [3.09, 0.03, 8.16], [3.05, 4.31, 8.25], [6.04, -4.2, 8.13], [6.02, -0.0, 8.16], [9.01, -0.02, 8.2], [12.07, 1.91, 10.87], [11.93, 6.37, 10.31], [6.17, 6.3, 10.54], [6.22, 10.77, 10.88], [9.04, -6.33, 10.36], [8.84, -2.07, 10.8], [9.15, 6.32, 10.33], [4.55, -4.14, 10.22], [3.12, 2.13, 10.45], [2.96, 6.43, 10.64], [5.88, -2.12, 10.41], [6.08, 2.15, 10.3], [8.98, 2.12, 10.26], [9.53, -5.55, 12.58], [6.59, -6.32, 12.59], [10.39, -2.61, 12.6], [7.29, -3.35, 12.66], [4.36, -4.26, 12.6], [11.05, 0.43, 12.65], [8.11, -0.42, 12.68], [5.17, -1.3, 12.59], [2.1, -2.15, 12.56], [11.78, 3.44, 12.71], [8.84, 2.56, 12.58], [5.86, 1.68, 12.62], [2.9, 0.92, 12.6], [-0.11, 0.03, 12.64], [9.54, 5.55, 12.62], [6.57, 4.7, 12.65], [3.59, 3.63, 12.64], [7.29, 7.47, 12.61], [4.5, 6.62, 12.53], [5.08, 9.64, 12.68], [7.82, -5.06, 13.28], [10.83, 6.74, 13.32], [8.62, -2.14, 13.2], [5.58, -2.98, 13.32], [8.56, 8.81, 13.21], [9.35, 0.85, 13.29], [6.38, -0.02, 13.29], [3.38, -0.86, 13.14], [6.34, 10.94, 13.2], [10.06, 3.83, 13.28], [7.11, 2.97, 13.26], [4.17, 2.04, 13.4], [1.15, 1.24, 13.3], [13.08, 4.65, 13.29], [7.84, 5.87, 13.39], [4.83, 4.96, 13.31], [1.86, 4.14, 13.27], [5.58, 7.97, 13.3], [11.62, -1.29, 13.13], [12.3, 1.7, 13.22], [1.88, 4.16, 15.16], [7.84, -5.08, 15.17], [11.61, -1.32, 15.1], [8.62, -2.15, 15.15], [5.61, -2.99, 15.19], [12.31, 1.67, 15.16], [9.35, 0.82, 15.17], [6.37, -0.03, 15.17], [3.38, -0.88, 15.1], [13.07, 4.63, 15.18], [10.08, 3.8, 15.17], [7.11, 2.94, 15.16], [4.14, 2.06, 15.23], [1.14, 1.24, 15.17], [10.84, 6.73, 15.19], [7.85, 5.88, 15.22], [4.86, 4.99, 15.18], [8.59, 8.82, 15.12], [5.6, 7.97, 15.17], [6.36, 10.92, 15.14], [9.11, -3.84, 15.79], [6.12, -4.67, 15.83], [9.87, -0.89, 15.74], [6.88, -1.73, 15.78], [3.87, -2.56, 15.76], [10.59, 2.09, 15.78], [7.62, 1.24, 15.79], [4.63, 0.35, 15.81], [1.64, -0.48, 15.75], [11.35, 5.03, 15.82], [8.36, 4.19, 15.83], [5.39, 3.33, 15.83], [2.39, 2.48, 15.81], [8.36, -6.77, 15.8], [9.1, 7.15, 15.81], [6.1, 6.28, 15.8], [3.13, 5.44, 15.77], [6.86, 9.24, 15.77], [3.86, 8.4, 15.75], [13.57, 2.91, 15.77], [3.14, 5.43, 17.66], [9.12, -3.85, 17.7], [3.88, 8.39, 17.66], [9.87, -0.9, 17.65], [6.89, -1.74, 17.69], [13.58, 2.9, 17.68], [10.6, 2.07, 17.68], [7.62, 1.23, 17.68], [4.64, 0.36, 17.7], [8.36, -6.78, 17.68], [11.35, 5.03, 17.7], [8.36, 4.19, 17.71], [5.39, 3.33, 17.7], [2.4, 2.48, 17.7], [6.13, -4.67, 17.71], [9.11, 7.15, 17.69], [6.12, 6.28, 17.68], [3.88, -2.57, 17.67], [6.87, 9.22, 17.67], [1.65, -0.47, 17.66], [10.36, -2.58, 18.3], [7.4, -3.41, 18.34], [11.1, 0.37, 18.28], [8.14, -0.48, 18.29], [5.14, -1.33, 18.32], [11.84, 3.32, 18.34], [8.87, 2.49, 18.32], [5.9, 1.64, 18.31], [2.89, 0.78, 18.31], [6.63, -6.37, 18.32], [9.62, 5.45, 18.32], [6.63, 4.59, 18.32], [3.66, 3.75, 18.29], [9.62, -5.55, 18.32], [4.39, -4.25, 18.3], [7.38, 7.53, 18.31], [4.38, 6.7, 18.27], [2.13, -2.16, 18.29], [5.13, 9.64, 18.29], [-0.09, -0.04, 18.29], [4.59, 4.24, 1.91], [4.46, 8.47, 1.95], [7.55, 0.04, 1.83], [7.54, 4.24, 1.86], [7.57, 8.46, 1.99], [1.56, 0.02, 1.9], [10.53, 0.02, 1.84], [10.5, 4.24, 1.86], [4.6, -4.19, 1.91], [4.51, 0.05, 1.91], [13.52, 4.22, 1.89], [7.51, -4.19, 1.86], [10.45, -4.2, 1.99], [4.56, 6.35, 4.02], [13.5, 2.12, 4.0], [7.54, 2.14, 3.98], [7.51, 6.35, 3.98], [7.52, 10.56, 4.01], [1.56, 2.13, 4.03], [10.52, 2.13, 4.0], [10.52, 6.34, 4.01], [4.55, -2.09, 4.03], [4.54, 2.14, 4.0], [7.55, -6.33, 4.04], [7.52, -2.09, 4.03], [10.52, -2.1, 4.04], [4.56, 8.45, 6.14], [13.52, 4.23, 6.12], [7.53, 4.24, 6.08], [7.5, 8.46, 6.06], [1.55, 0.01, 6.1], [10.51, -4.19, 6.12], [10.53, 4.22, 6.07], [4.56, -4.21, 6.04], [4.56, 0.02, 6.05], [4.55, 4.25, 6.11], [7.57, -4.22, 6.09], [7.53, 0.02, 6.06], [10.53, 0.01, 6.12], [13.52, 2.11, 8.33], [7.54, -6.34, 8.24], [7.55, 6.33, 8.25], [7.55, 10.59, 8.27], [1.6, 2.15, 8.28], [10.51, -2.08, 8.3], [10.5, 6.3, 8.13], [4.51, -2.09, 8.25], [4.55, 2.17, 8.24], [4.58, 6.38, 8.32], [7.53, -2.1, 8.29], [7.52, 2.12, 8.14], [10.55, 2.08, 8.23], [13.44, 4.26, 10.27], [7.49, -4.29, 10.21], [7.66, 8.53, 10.25], [1.69, 0.09, 10.19], [10.51, -4.23, 10.29], [10.43, 0.01, 10.16], [4.61, 0.09, 10.21], [4.54, 4.29, 10.24], [4.68, 8.41, 10.24], [7.45, 0.06, 10.17], [7.62, 4.23, 10.19], [10.51, 4.14, 10.27]], "top_of_the_easiest_route_A": [[2.56, -0.13, 22.76], [2.34, 4.07, 22.87], [5.43, -4.34, 22.7], [5.54, -0.12, 22.68], [5.48, 4.14, 22.74], [5.53, 8.17, 22.89], [8.44, -4.4, 22.74], [8.53, -0.26, 22.64], [8.54, 4.11, 22.5], [8.48, 8.36, 22.82], [11.59, -0.19, 22.7], [11.43, 4.07, 22.62], [-0.46, -0.21, 22.61], [4.41, 6.72, 20.15], [10.4, -2.6, 20.2], [5.14, 9.6, 20.2], [11.1, 0.33, 20.18], [8.13, -0.46, 20.19], [-0.07, -0.06, 20.18], [11.87, 3.26, 20.25], [8.86, 2.47, 20.21], [5.89, 1.64, 20.21], [9.65, -5.54, 20.23], [6.62, -6.36, 20.2], [9.64, 5.47, 20.21], [6.62, 4.6, 20.21], [3.66, 3.75, 20.2], [7.4, -3.44, 20.25], [4.38, -4.24, 20.2], [7.38, 7.55, 20.23], [5.14, -1.35, 20.23], [2.13, -2.16, 20.19], [2.94, 0.76, 20.23], [11.64, -1.34, 20.79], [8.68, -2.14, 20.94], [12.36, 1.54, 20.82], [9.38, 0.8, 20.83], [6.4, -0.06, 20.77], [13.06, 4.59, 20.89], [10.1, 3.76, 20.86], [7.15, 2.91, 20.88], [4.17, 2.05, 20.76], [7.91, -5.15, 20.81], [10.87, 6.75, 20.86], [7.9, 5.81, 20.84], [4.9, 5.03, 20.8], [1.95, 4.15, 20.78], [5.67, -3.04, 20.84], [8.62, 8.82, 20.77], [5.66, 7.93, 20.79], [3.4, -0.95, 20.83], [6.34, 10.91, 20.83], [1.18, 1.15, 20.88], [4.0, 2.0, 22.81], [3.91, 6.07, 22.73], [6.94, -2.29, 22.86], [7.03, 1.98, 22.83], [7.07, 6.16, 22.79], [6.97, 10.38, 22.79], [9.92, -2.25, 22.89], [9.95, 1.86, 22.8], [10.06, 6.24, 22.85], [3.98, -2.22, 22.8], [12.89, 1.96, 22.82], [7.03, -6.48, 22.89], [0.99, 1.92, 22.87], [3.04, 2.16, 1.89], [3.05, 6.33, 1.91], [6.02, -2.05, 1.89], [6.04, 2.14, 1.86], [6.01, 6.4, 1.82], [6.03, 10.54, 1.84], [9.0, -2.08, 1.93], [9.03, 2.14, 1.84], [9.03, 6.35, 1.85], [3.05, -2.08, 1.9], [11.98, 2.16, 1.87], [12.02, 6.32, 1.9], [9.01, -6.32, 1.91], [3.04, 4.26, 4.04], [11.97, 0.03, 4.01], [6.04, 0.04, 3.97], [6.03, 4.26, 3.98], [6.02, 8.46, 4.02], [0.07, 0.02, 4.0], [9.02, 0.04, 3.97], [9.02, 4.25, 3.96], [9.02, 8.46, 3.99], [3.03, 0.03, 4.01], [12.01, 4.24, 3.99], [6.05, -4.2, 3.99], [9.0, -4.2, 4.02], [3.04, 6.37, 6.17], [12.02, 2.12, 6.15], [6.01, 2.16, 6.09], [6.04, 6.39, 6.15], [6.04, 10.56, 6.16], [9.02, -6.31, 6.16], [9.02, 2.14, 6.1], [8.99, 6.35, 6.07], [3.02, -2.06, 6.09], [3.04, 2.17, 6.15], [12.01, 6.33, 6.07], [6.06, -2.08, 6.11], [8.99, -2.08, 6.16], [12.01, 0.03, 8.29], [11.99, 4.17, 8.23], [6.04, 4.3, 8.22], [6.08, 8.49, 8.24], [0.06, 0.02, 8.28], [8.92, -4.21, 8.36], [9.06, 4.23, 8.16], [9.07, 8.5, 8.26], [3.06, 0.05, 8.2], [3.02, 4.34, 8.26], [6.01, -4.18, 8.06], [6.01, 0.06, 8.13], [8.96, -0.01, 8.19], [12.03, 1.88, 10.88], [11.83, 6.1, 10.32], [6.17, 6.31, 10.54], [6.13, 10.77, 10.81], [8.96, -6.2, 10.3], [8.81, -2.04, 10.83], [9.34, 6.36, 10.31], [3.17, -2.12, 10.29], [3.06, 2.22, 10.46], [2.95, 6.49, 10.67], [5.73, -1.92, 10.32], [6.1, 2.22, 10.31], [8.9, 2.1, 10.26], [9.56, -5.56, 12.56], [6.6, -6.35, 12.58], [10.39, -2.61, 12.61], [7.32, -3.36, 12.6], [4.38, -4.28, 12.67], [11.06, 0.42, 12.66], [8.13, -0.41, 12.67], [5.16, -1.29, 12.59], [2.2, -2.16, 12.52], [11.8, 3.43, 12.7], [8.84, 2.56, 12.58], [5.88, 1.68, 12.64], [2.92, 0.92, 12.62], [-0.09, -0.02, 12.65], [9.57, 5.55, 12.63], [6.58, 4.69, 12.65], [3.59, 3.63, 12.64], [7.3, 7.46, 12.61], [4.52, 6.62, 12.54], [5.11, 9.64, 12.68], [7.84, -5.07, 13.23], [10.86, 6.72, 13.36], [8.62, -2.14, 13.19], [5.61, -2.99, 13.31], [8.58, 8.79, 13.22], [9.36, 0.84, 13.29], [6.39, -0.02, 13.28], [3.4, -0.84, 13.21], [6.4, 10.91, 13.18], [10.07, 3.82, 13.29], [7.12, 2.97, 13.28], [4.18, 2.05, 13.41], [1.15, 1.22, 13.29], [13.09, 4.62, 13.29], [7.86, 5.86, 13.38], [4.84, 4.95, 13.3], [1.87, 4.14, 13.27], [5.6, 7.97, 13.3], [11.63, -1.3, 13.14], [12.33, 1.68, 13.22], [1.89, 4.16, 15.16], [7.85, -5.09, 15.14], [11.61, -1.33, 15.11], [8.62, -2.16, 15.14], [5.62, -2.99, 15.19], [12.32, 1.66, 15.16], [9.35, 0.82, 15.17], [6.38, -0.03, 15.17], [3.39, -0.87, 15.12], [13.09, 4.62, 15.18], [10.09, 3.79, 15.18], [7.12, 2.94, 15.17], [4.15, 2.06, 15.23], [1.15, 1.23, 15.17], [10.85, 6.72, 15.22], [7.87, 5.87, 15.21], [4.87, 4.99, 15.18], [8.61, 8.81, 15.14], [5.61, 7.96, 15.17], [6.38, 10.91, 15.13], [9.11, -3.84, 15.78], [6.14, -4.68, 15.82], [9.87, -0.9, 15.73], [6.89, -1.73, 15.78], [3.88, -2.57, 15.77], [10.6, 2.08, 15.78], [7.63, 1.23, 15.8], [4.65, 0.36, 15.82], [1.65, -0.48, 15.76], [11.36, 5.02, 15.82], [8.37, 4.18, 15.83], [5.4, 3.32, 15.83], [2.4, 2.48, 15.81], [8.36, -6.78, 15.79], [9.11, 7.14, 15.82], [6.11, 6.27, 15.8], [3.13, 5.43, 15.77], [6.87, 9.23, 15.77], [3.87, 8.4, 15.75], [13.59, 2.9, 15.76], [3.14, 5.42, 17.66], [9.12, -3.85, 17.69], [3.88, 8.38, 17.66], [9.87, -0.9, 17.65], [6.89, -1.74, 17.69], [13.59, 2.89, 17.68], [10.6, 2.07, 17.68], [7.63, 1.23, 17.68], [4.64, 0.36, 17.7], [8.37, -6.78, 17.68], [11.36, 5.02, 17.71], [8.37, 4.18, 17.71], [5.39, 3.33, 17.7], [2.41, 2.48, 17.69], [6.14, -4.67, 17.71], [9.12, 7.14, 17.69], [6.13, 6.27, 17.68], [3.88, -2.58, 17.67], [6.87, 9.22, 17.67], [1.65, -0.47, 17.66], [10.36, -2.58, 18.3], [7.4, -3.42, 18.34], [11.1, 0.37, 18.27], [8.14, -0.48, 18.29], [5.15, -1.34, 18.32], [11.85, 3.32, 18.34], [8.88, 2.49, 18.32], [5.91, 1.63, 18.32], [2.9, 0.77, 18.31], [6.64, -6.38, 18.32], [9.63, 5.45, 18.33], [6.64, 4.59, 18.32], [3.66, 3.74, 18.29], [9.63, -5.55, 18.32], [4.4, -4.26, 18.3], [7.38, 7.53, 18.31], [4.39, 6.69, 18.27], [2.14, -2.16, 18.29], [5.14, 9.64, 18.29], [-0.09, -0.05, 18.29], [4.58, 4.24, 1.91], [4.47, 8.48, 1.96], [7.54, 0.04, 1.83], [7.54, 4.25, 1.86], [7.55, 8.47, 1.99], [1.56, 0.02, 1.9], [10.52, 0.02, 1.84], [10.49, 4.24, 1.85], [4.59, -4.19, 1.91], [4.51, 0.05, 1.91], [13.52, 4.22, 1.89], [7.5, -4.19, 1.87], [10.44, -4.2, 1.99], [4.54, 6.36, 4.03], [13.49, 2.13, 4.0], [7.53, 2.15, 3.98], [7.5, 6.36, 3.97], [7.5, 10.56, 3.99], [1.56, 2.14, 4.04], [10.51, 2.14, 4.0], [10.5, 6.35, 3.99], [4.55, -2.08, 4.01], [4.53, 2.15, 4.0], [7.55, -6.32, 4.02], [7.52, -2.08, 4.01], [10.5, -2.08, 4.05], [4.53, 8.46, 6.13], [13.51, 4.23, 6.12], [7.52, 4.25, 6.08], [7.56, 8.47, 6.12], [1.54, 0.04, 6.12], [10.46, -4.18, 6.17], [10.52, 4.23, 6.06], [4.5, -4.19, 6.05], [4.54, 0.04, 6.06], [4.54, 4.28, 6.12], [7.57, -4.2, 6.09], [7.52, 0.05, 6.06], [10.5, 0.03, 6.12], [13.51, 2.12, 8.33], [7.45, -6.33, 8.2], [7.59, 6.38, 8.25], [7.52, 10.61, 8.27], [1.59, 2.17, 8.27], [10.44, -2.08, 8.31], [10.5, 6.35, 8.04], [4.55, -2.05, 8.09], [4.52, 2.22, 8.25], [4.56, 6.39, 8.32], [7.49, -2.1, 8.32], [7.5, 2.16, 8.12], [10.51, 2.08, 8.22], [13.47, 4.21, 10.27], [5.9, -4.25, 10.41], [7.58, 8.48, 10.23], [1.65, 0.14, 10.21], [10.49, -4.13, 10.3], [10.36, 0.02, 10.17], [4.56, 0.27, 10.21], [4.51, 4.33, 10.24], [4.69, 8.43, 10.23], [7.38, 0.04, 10.18], [7.69, 4.33, 10.2], [10.45, 3.97, 10.29]]}, "notes_on_the_results": {"doubts": ["For the Al vacancy, in the perfect crystal: the final single point at its lowest form is magnetic, which lowers it by 0.44 eV in r²SCAN, 0.11 eV in PBEsol and 0.19 eV in RPBE, and it wasn't relaxed in that state.", "For the Al vacancy, in the perfect crystal: the final single point at its highest point in any direction is magnetic, which lowers it by 0.10 eV in r²SCAN, and it wasn't relaxed in that state."]}, "run_times": ["search for forms and paths on the learned potential PET-MAD (315 atoms): 27,333 s on 16 vCPUs (AMD EPYC).", "r²SCAN relaxations of forms, paths and saddles in the DFT code, 27 runs (315 atoms): 350 to 6,048 s each on 16 vCPUs (AMD EPYC, Intel Xeon).", "search for forms and paths on the learned potential PET-MAD, 10 runs (127 to 315 atoms): 6 to 3,235 s each on 8 vCPUs (AMD EPYC).", "r²SCAN single point, with a search for lower electronic states, in the DFT code, 17 runs (315 atoms): 105 to 174 s each on one H100.", "PBEsol stresses of the perfect crystal, for its lattice, in the DFT code (2 atoms): 5 s on 16 vCPUs (AMD EPYC).", "PBEsol single point, with a search for lower electronic states, in the DFT code, 4 runs (128 to 315 atoms): 20 to 37 s each on one H100.", "RPBE stresses of the perfect crystal, for its lattice, in the DFT code (2 atoms): 5 s on 16 vCPUs (AMD EPYC).", "RPBE single point, with a search for lower electronic states, in the DFT code, 3 runs (315 atoms): 33 to 36 s each on one H100.", "r²SCAN single point, with a search for lower electronic states, in the DFT code, 12 runs (127 to 316 atoms): 28 to 113 s each on one H200.", "PBEsol single point, with a search for lower electronic states, in the DFT code, 4 runs (127 to 316 atoms): 23 to 36 s each on one H200.", "RPBE single point, with a search for lower electronic states, in the DFT code, 5 runs (127 to 316 atoms): 21 to 36 s each on one H200.", "r²SCAN relaxations of forms, paths and saddles in the DFT code, 9 runs (127 atoms): 115 to 949 s each on 8 vCPUs (AMD EPYC, Intel Xeon)."]}